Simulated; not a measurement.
{"formula": "Rb2LiCmI6", "space_group": "Fm-3m", "property": "magnetic ordering temperature, exchange couplings and magnons", "method": {"name": "r²SCAN+rVV10 fit to collinear orders' energies, with a classical Monte Carlo", "program": "The DFT code and UppASD 6.0.2", "known_error": "Our tests had too few crystals with such spins to give its error."}, "notes": ["These values belong to the calculated collinear order, which may well not be the real one, and another order would have others.", "The couplings are from the energies of collinear orders, with the relaxed crystal held. 8 runs were made, in cells of up to 40 atoms. The k-meshes have 6 to 18 points.", "The Curie–Weiss temperature is much rougher than an ordering temperature, and can have the wrong sign where couplings compete.", "With the same couplings, quantum spins S would have mean-field and Curie–Weiss temperatures (S + 1)/S times as large as these classical ones.", "The remaining notes are on the crystal's structure and ground state.", "Nearly all the compounds of Cm from which the hull is built are copies of like elements' compounds, so a missing competing phase is likelier than usual.", "The gap of a halide in r²SCAN+rVV10 is typically 25 to 35% too narrow, by our tests.", "With spin–orbit coupling a gap in r²SCAN+rVV10 is usually too narrow, so it needn't be nearer the real one than the gap without.", "r²SCAN+rVV10 can choose the wrong magnetic order, or give one to a crystal that really has none."], "caution": "Some of these results are doubtful; see the notes after them.", "values": {"neel_temperature_K": null}, "structure": {"cell": {"a": 11.891}, "sites": [["Rb", "8c", 0.25, 0.25, 0.25], ["Li", "4a", 0, 0, 0], ["Cm", "4b", 0.5, 0.5, 0.5], ["I", "24e", 0.2445, 0, 0]], "relaxed_in": "r²SCAN+rVV10", "starting_structure": "a guess, made by putting other elements into another crystal's structure, with its cell estimated from like compounds, by learned potentials and a fit to DFT's volumes"}, "ground_state": {"method": "r²SCAN+rVV10", "program": "dft", "energy_above_hull_meV_per_atom": 51, "magnetic_order": "antiferromagnetic", "kind_of_order_is_decided_in_this_method": false}, "notes_on_the_results": {"notes": ["The fit is too poor for any of the figures below to be given as a value. Such a misfit comes from couplings of more than two spins, from orbitals that are filled differently in different orders, or from longer couplings than could be fitted.", "They are fitted to E = −Σ J e·e over pairs of unit vectors, so a positive J favours parallel spins. There is 1 coupling, out to 8.4 Å, which takes in those of longer bonds. The fit misses the energies by 0.02 meV per spin, where those energies span 0.39 meV per spin. The spins are Cm 7.0 μB, by the orders' net moments. Spin–orbit coupling is left out, and the functional describes the f moments of Cm badly, so what follows may be far from the truth.", "The chief couplings in meV, each with the first atom's number of such neighbours and how their spins lie: Cm–Cm −0.05 (12 at 8.41 Å, 67% opposed).", "All of one atom's couplings add up to: Cm +0.19 meV. In such a sum each counts as positive where it favours this order. In the model, parallel spins lie 0.38 meV per spin above this order, with the structure held.", "In the model this order is stable against every small turn, so no spiral, canting or other order lies lower.", "In a classical Monte Carlo (UppASD) it orders at 0.25 K, against 0.74 K in mean field. In two directions or three the order has next to no stiffness against a slow twist, since its couplings are weak there, or cancel. The Monte Carlo's figure then rests on what little holds the order together, and on the shape of the sample that was simulated, so it isn't given as a value. Whether and where the real crystal orders would also depend on quantum fluctuations and on the anisotropy, which is left out. The Curie–Weiss temperature is −2.2 K for these classical spins.", "Magnons, by UppASD's linear spin-wave theory without anisotropy: their band is 0.11 meV wide, and long waves travel at 0.10 km/s in the fastest direction. The long waves' speed in the slowest direction couldn't be settled. But the long waves depend too much on distant couplings for that to be given as a value.", "The remaining notes are on the crystal's structure and ground state.", "The magnetic order is undecided, since the lowest states are too close to rank with confidence. The spins lie 8.4 Å or more apart and hardly couple, so they would be paramagnetic at all but the lowest temperatures.", "The ground state's band edges weren't searched for again with spin–orbit coupling, so its gap with that may be too wide."]}, "run_times": {"this_property": ["r²SCAN+rVV10 single point, 4 runs (20 atoms, spin-polarised): from 66 s to 3.7 min (both of those: 18 k-points) on 4 vCPUs (Intel Xeon), summing to 7.8 min.", "r²SCAN+rVV10 single point, 4 runs (40 atoms, spin-polarised): from 80 s (9 k-points) to 2.6 min (6 k-points) on 16 vCPUs, summing to 8.0 min.", "UppASD, classical Heisenberg Monte Carlo temperature scan with the model's ground state and spin waves (2 spins and 12 couplings per cell, supercells of some thousands of spins): 27 s on 16 vCPUs (AMD EPYC).", "Together these used 2.8 vCPU-hours."]}}